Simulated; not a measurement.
{"formula": "LaPd4Sb", "space_group": "Cmmm", "property": "orbital make-up of the electronic states", "method": {"name": "r²SCAN, with Löwdin's projections of the states", "program": "our DFT code", "known_error": "In our tests on 61 crystals, our DFT code and VASP agreed within 0.05 eV on a centre and 1 point on a share nine times in ten, but another choice of orbitals often changes a share by 10 to 60% of itself, and typically moves a centre by 0.1 eV, or by 0.3 for an early metal's d and 0.7 for a metal's p."}, "notes": ["Our DFT code projects the states on free atoms' orbitals, made orthogonal by Löwdin's method, and our own script averages over energy, so counts and shares are approximate.", "A shell's centre is the mean energy of the middle 80% of its filled states, over all its element's atoms, and its marks are the means around their 10% and 90% points. Its count includes its share of the bonds, so a formally empty shell has one too.", "Energies are from the Fermi level, and states are counted down to −12 eV, or −17 for La 5d, Sb 5s and Sb 5p. A shell may have gaps between its marks, so its centre is a mean and needn't be a level. Weight in a distant band can pull a mark far out, and the centre too.", "Densities of states are of both spins, and are converged to about 5%, except beside narrow peaks and in dips. Those at the Fermi level are averaged over about 0.1 eV, so beside a steep edge they take in its tail.", "The rest of the states lies in shells that aren't named, such as most elements' outer s, or in no orbital, as between the atoms. Most metals' empty p shells aren't projected on, so their neighbours' counts and shares take in part of that weight.", "The d shell of La is wide enough to take in part of the neighbours' states, so its weight in the filled states and at the Fermi level can be too high.", "The f shell of La is empty in the free atom, so its count is mixed in from other states, and its weight in the filled states and at the Fermi level depends much on the projection.", "These states are calculated without spin–orbit coupling, which would split Sb 5p."], "structure": {"cell": {"a": 5.596, "b": 9.062, "c": 4.61}, "sites": [["La", "2a", 0, 0, 0], ["Pd", "4f", 0.25, 0.25, 0.5], ["Pd", "4i", 0, 0.3338, 0], ["Sb", "2c", 0.5, 0, 0.5]], "relaxed_in": "r²SCAN", "starting_structure": "a guess, made by putting other elements into another crystal's structure, and relaxing or resizing it with learned potentials"}, "values": {"filled_shells": {"La 5d": {"electrons_per_atom": 1.9, "centre_eV": -2.92, "lower_mark_eV": -5.7, "upper_mark_eV": -0.5}, "La 4f": {"electrons_per_atom": 0.2, "centre_eV": -2.38, "lower_mark_eV": -4.4, "upper_mark_eV": -0.5}, "Pd 4d": {"electrons_per_atom": 9.3, "centre_eV": -3.1, "lower_mark_eV": -4.8, "upper_mark_eV": -1.6}, "Sb 5s": {"electrons_per_atom": 1.5, "centre_eV": -10.59, "lower_mark_eV": -11.2, "upper_mark_eV": -4.8}, "Sb 5p": {"electrons_per_atom": 3.4, "centre_eV": -4.16, "lower_mark_eV": -6.2, "upper_mark_eV": -0.8}}, "states_at_the_fermi_level_per_eV_per_atom": 0.45, "mean_states_per_eV_per_atom_in_ranges_from_the_fermi_level": {"−1.5 to 0 eV": 0.53, "−0.3 to 0 eV": 0.41, "0 to 0.3 eV": 0.52, "0 to 1.5 eV": 0.5}, "shares_at_the_fermi_level_percent": {"Pd 4d": 38, "La 5d": 20, "Sb 5p": 15, "Sb 5s": 3, "La 4f": 2, "the rest": 22}, "states_at_the_fermi_level_per_eV_per_atom_of_its_element": {"La 5d": 0.54, "La 4f": 0.046, "Pd 4d": 0.26, "Sb 5s": 0.082, "Sb 5p": 0.4}}, "ground_state": {"method": "r²SCAN", "program": "our DFT code", "energy_above_hull_meV_per_atom": 0, "magnetic_order": "none"}, "notes_on_the_results": {"notes": ["Within 1.5 eV of the Fermi level the density of states, per eV and atom and averaged over about 0.1 eV, is highest (0.98) at the lower end of that range. Within 1.5 eV of the Fermi level it is lowest (0.40) at −0.15 eV."]}, "run_times": {"this_property": ["Our DFT code, r²SCAN single point with density of states (6 atoms, 8×8×8 k-mesh, 14×14×14 k-mesh for the density of states): 23 s on 16 vCPUs (AMD EPYC)."]}}